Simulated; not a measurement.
{"formula": "KMgAsSe3", "space_group": "P2_1/m", "property": "effective masses", "method": {"name": "r²SCAN+rVV10 without spin–orbit coupling or phonons, as the bare bands' conductivity masses, averaged over each edge's carriers at 300 K", "program": "The DFT code and BoltzTraP2 26.3.1", "known_error": "In our tests against HSE06 with spin–orbit coupling, r²SCAN's mean masses were 8% off for the electrons of 12 semiconductors and 13% off for the holes of nine, which were mostly too light."}, "notes": ["A carrier's mass is the harmonic mean over directions.", "The distance to the next band is the least at one k-point, among the states within 0.1 eV of the edge.", "Coordinates of k are in the reciprocal axes of the conventional cell.", "The remaining notes are on the crystal's structure and ground state.", "The gap in r²SCAN+rVV10 is typically 20 to 30% too narrow, by our tests."], "values": {"electron_mass_mₑ": 0.31, "electron_masses_by_direction_mₑ": {"along b": 0.12, "at 3° from a": 0.7, "at 3° from the normal to the ab plane": 5.5}, "electron_density_of_states_mass_mₑ": 0.63, "effective_density_of_conduction_states_at_300_K_per_cm3": 1.2e+19, "conduction_bottom_at": "zone-boundary point k = (0.5, 0, 0)", "distance_to_the_next_conduction_band_eV": 0.89, "hole_mass_mₑ": 0.8, "hole_masses_by_direction_mₑ": {"along b": 0.32, "at 3° from a": 1.8, "at 3° from the normal to the ab plane": 24}, "hole_density_of_states_mass_mₑ": 3.3, "effective_density_of_valence_states_at_300_K_per_cm3": 1.5e+20, "valence_top_at": "near k = (0, 0.2, 0.5)", "distance_to_the_next_valence_band_eV": 0.19}, "structure": {"cell": {"a": 8.772, "b": 4.058, "c": 9.771, "beta": 107.93}, "sites": [["K", "2e", 0.2172, 0.25, 0.249], ["As", "2e", 0.6691, 0.25, 0.109], ["Mg", "2e", 0.1005, 0.25, 0.6179], ["Se", "2e", 0.1261, 0.25, 0.8883], ["Se", "2e", 0.5401, 0.25, 0.8539], ["Se", "2e", 0.7917, 0.25, 0.4789]], "relaxed_in": "r²SCAN+rVV10", "starting_structure": "a guess, made by putting other elements into a known structure and scaling its cell"}, "ground_state": {"method": "r²SCAN+rVV10", "program": "dft", "energy_above_hull_meV_per_atom": 66, "magnetic_order": "none"}, "notes_on_the_results": {"notes": ["The valence band comes within 0.02 eV of its top at a point near k = (0.01, 0.21, 0.26) too."]}, "run_times": {"this_property": ["r²SCAN+rVV10 single point with band energies, 6 runs (12 atoms, 32 k-points): from 5 s (bands at 52 k-points) to 32 s (bands at 320 k-points) on 16 vCPUs, summing to 2.2 min.", "r²SCAN+rVV10 single point with band energies (12 atoms, 32 k-points, bands at 1 k-point): 11 s on 4 vCPUs (Intel Xeon).", "BoltzTraP2, band interpolation and Boltzmann transport (12 atoms, 3 bands, 792 irreducible k-points): 25 s on 4 vCPUs (AMD EPYC).", "Together these used 37 vCPU-minutes."]}}